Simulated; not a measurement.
{"formula": "Sc2Ru3Al", "space_group": "P6_3/mmc", "property": "orbital make-up of the electronic states", "method": {"name": "r²SCAN, with Löwdin's projections of the states", "program": "our DFT code", "known_error": "In our tests on 61 crystals, our DFT code and VASP agreed within 0.05 eV on a centre and 1 point on a share nine times in ten, but another choice of orbitals often changes a share by 10 to 60% of itself, and typically moves a centre by 0.1 eV, or by 0.3 for an early metal's d and 0.7 for a metal's p."}, "notes": ["Our DFT code projects the states on free atoms' orbitals, made orthogonal by Löwdin's method, and our own script averages over energy, so counts and shares are approximate.", "A shell's centre is the mean energy of the middle 80% of its filled states, over all its element's atoms, and its marks are the means around their 10% and 90% points. Its count includes its share of the bonds, so a formally empty shell has one too.", "Energies are from the Fermi level, and states are counted down to −12 eV, or −17 for Sc 3d and Al 3p. A shell may have gaps between its marks, so its centre is a mean and needn't be a level. Weight in a distant band can pull a mark far out, and the centre too.", "Densities of states are of both spins, and are converged to about 5%, except beside narrow peaks and in dips. Those at the Fermi level are averaged over about 0.1 eV, so beside a steep edge they take in its tail.", "The rest of the states lies in shells that aren't named, such as most elements' outer s, or in no orbital, as between the atoms. Most metals' empty p shells aren't projected on, so their neighbours' counts and shares take in part of that weight.", "The d shell of Sc is wide enough to take in part of the neighbours' states, so its weight in the filled states and at the Fermi level can be too high.", "The remaining notes are on the crystal's structure and ground state.", "r²SCAN can give a metal moments that are too large, or that the real one lacks, and can choose the wrong order."], "caution": "The crystal's structure or ground state is in some doubt; see the notes after the results.", "structure": {"cell": {"a": 5.275, "c": 8.156}, "sites": [["Sc", "4f", "1/3", "2/3", 0.0658], ["Ru", "6h", 0.8281, 0.6562, 0.25], ["Al", "2a", 0, 0, 0]], "relaxed_in": "r²SCAN", "starting_structure": "a guess, made by putting other elements into a known structure and scaling its cell"}, "values": {"filled_shells": {"Sc 3d": {"electrons_per_atom": 1.8, "centre_eV": -1.88, "lower_mark_eV": -4.2, "upper_mark_eV": -0.3}, "Ru 4d": {"electrons_per_atom": 7.4, "centre_eV": -2.58, "lower_mark_eV": -4.4, "upper_mark_eV": -0.7}, "Al 3p": {"electrons_per_atom": 2.2, "centre_eV": -3.21, "lower_mark_eV": -5.0, "upper_mark_eV": -0.7}}, "states_at_the_fermi_level_per_eV_per_atom": 0.65, "mean_states_per_eV_per_atom_in_ranges_from_the_fermi_level": {"−1.5 to 0 eV": 0.88, "−0.3 to 0 eV": 0.76, "0 to 0.3 eV": 0.63, "0 to 1.5 eV": 0.79}, "shares_at_the_fermi_level_percent": {"Ru 4d": 50, "Sc 3d": 28, "Al 3p": 7, "the rest": 14}, "states_at_the_fermi_level_per_eV_per_atom_of_its_element": {"Sc 3d": 0.56, "Ru 4d": 0.66, "Al 3p": 0.29}}, "ground_state": {"method": "r²SCAN", "program": "our DFT code", "energy_above_hull_meV_per_atom": 77, "magnetic_order": "ferromagnetic"}, "notes_on_the_results": {"notes": ["Within 1.5 eV of the Fermi level the density of states, per eV and atom and averaged over about 0.1 eV, is highest (1.00) at −1.10 eV. Within 1.5 eV of the Fermi level it is lowest (0.60) at +0.25 eV.", "The remaining notes are on the crystal's structure and ground state.", "The ground state leaves out spin–orbit coupling, which is strong on Ru, and can change or remove the moments, and with them the order and any gap."]}, "run_times": {"this_property": ["Our DFT code, r²SCAN single point with density of states (12 atoms, 320 k-points, 1,800-point k-mesh for the density of states, spin-polarised): 44 s on 16 vCPUs (Intel Xeon)."]}}